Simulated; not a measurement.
{"property": "ideal shear strength", "host": "Ti5Si3", "host_structure": "Mn5Si3-type", "load": "shear on (0 1 -1 0) along [2 -1 -1 3]", "series": ["Ideal strengths of Mn5Si3-type Ti5Si3", "The ideal strength of Mn5Si3-type crystals in shear on (0 1 -1 0) along [2 -1 -1 3]"], "definition": "The crystal's (0 1 -1 0) planes, whose normal is z, are sheared evenly towards [2 -1 -1 3], which is x, with its atoms and the other five stresses relaxed. The ideal strength is the first peak of the true stress against the engineering strain, along a path that keeps the cell's periodicity and the symmetry that the load leaves. It is an upper bound for a crystal with no defects, and real ones usually fail far below it.", "method": "r²SCAN, PBEsol and RPBE each relaxed the crystal and followed its own path, in VASP 6.6.1 (a patched build), in a cell of 16 atoms with 576 k-points and Methfessel–Paxton smearing of 0.2 eV. All values are from plane waves to 600 eV and the PAW datasets Ti_sv_GW and Si. Stresses were corrected for the basis's Pulay stress. An optimiser of ours relaxed whatever the load's symmetry leaves free, until what was left should change the stress by about 1% or 0.02 GPa, though a point, even the peak, can be some 6% high where the crystal is about to give way. The highest point was then nudged, within that symmetry, and relaxed again more tightly. A fall of under 2% or 0.12 GPa isn't counted as a peak. The peak is the highest calculated point, so its strain can be off by half a step, and its stress can be about 2% low. The runs had no spin. r²SCAN's path was tested near its highest stress, and further back if it was unstable there. The test took the phonons by finite displacements (Phonopy), at Γ alone, and long waves in every direction from the elastic constants under that stress. It misses instabilities at other wavevectors, and any that has healed by that strain. Wavevectors are in the conventional cell's reciprocal vectors. There is no spin–orbit coupling, zero-point motion or temperature.", "known_errors": "On the cases calculated so far, the main method missed its check against published measurements, most of them taken from abstracts or at second hand: a crystal's lowest limit in shear differed from the stress at an indenter's first pop-in by 38% (1.9 GPa) at the median of 22 crystals, and was the higher in 12, and the order was right in 83% of the pairs whose measurements differ by over 30%. In a sample of cases, a finer k-mesh with less smearing moved most peaks by under 1%, but several metals' by up to 7%. Where a curve pauses, the mesh can also decide whether that pause counts as the first peak, and so change the value severalfold. Single points in a second code, our DFT code, on the same structures gave most peak stresses within 2%, and all over 1 GPa within 6%. A metal's first slope is less certain than its peak. ", "doubts": ["Some of these results are doubtful; see the notes after them."], "peak_stress_GPa": {"r2SCAN": 18.4, "PBEsol": 17.8, "RPBE": 16.3}, "agreement": "The methods span 2.1 GPa, or 12% of their mean size.", "strain_at_the_peak_percent": {"r2SCAN": 24.5, "PBEsol": 24.5, "RPBE": 24.5}, "how_the_path_ends": {"r2SCAN, PBEsol and RPBE": "The stress passes through a smooth peak."}, "earlier_instability": "In r²SCAN the path becomes unstable at about 24.3% strain and 18.3 GPa, which is 100% of its highest stress, by a long elastic wave that runs along about (1, -0.2, 0) in x, y and z and moves the atoms along (0.2, -0.4, 0.9). Beyond that the crystal would leave this path. It may fail there, or turn into a less symmetric form that carries more, which wasn't followed.", "peak_stress_over_modulus_under_this_load_r2SCAN": 0.194, "unstrained_crystal": {"space_group": "P6_3/mcm (193)", "conventional_cell_to_which_the_indices_refer": {"r2SCAN": {"a_ang": 7.446, "c_ang": 5.111, "gamma": 120.0}, "PBEsol": {"a_ang": 7.407, "c_ang": 5.069, "gamma": 120.0}, "RPBE": {"a_ang": 7.516, "c_ang": 5.17, "gamma": 120.0}}, "modulus_under_this_load_from_the_elastic_constants_r2SCAN_GPa": 95, "the_same_from_a_parabola_through_the_path's_first_three_points_r2SCAN_GPa": 95, "structure_r2SCAN": {"cell_ang": [[6.139, 4.214, 0.0], [-3.069, -2.107, 6.448], [2.892, -4.214, 0.0]], "atoms_ang": ["Ti 0.000 0.000 4.299", "Ti 4.515 0.000 2.149", "Ti 3.069 2.107 2.149", "Ti 1.446 -2.107 4.299", "Ti 2.263 0.003 0.000", "Ti -0.047 -1.582 1.617", "Ti 3.023 0.525 4.831", "Ti 6.768 -0.003 0.000", "Ti -0.131 -4.739 4.831", "Ti 2.939 -2.632 1.617", "Si 4.456 1.509 0.000", "Si -1.144 -2.335 3.921", "Si 1.926 -0.228 2.527", "Si 4.575 -1.509 0.000", "Si 0.966 -3.986 2.527", "Si 4.036 -1.879 3.921"]}}, "path_r2SCAN": {"columns": ["strain_percent", "stress_GPa", "energy_meV_per_atom", "volume_change_percent", "strain_along_z_percent", "the_Ti–Ti_bond_that_stretches_most_ang"], "rows": ["0.0 | 0.0 | 0.0 | 0.0 | 0.0 | 3.114", "1.4 | 1.33 | 0.9 | 0.0 | 0.0 | 3.143", "3.5 | 3.32 | 5.6 | 0.1 | 0.1 | 3.19", "7.0 | 6.61 | 22.2 | 0.2 | 0.2 | 3.275", "10.5 | 9.81 | 49.8 | 0.5 | 0.5 | 3.367", "14.0 | 12.8 | 87.9 | 0.9 | 0.9 | 3.463", "17.5 | 15.4 | 135.5 | 1.3 | 1.4 | 3.565", "21.0 | 17.5 | 191.1 | 1.9 | 2.0 | 3.673", "24.5 | 18.4 | 251.4 | 2.6 | 2.6 | 3.796", "26.2 | 18.0 | 281.6 | 3.0 | 2.8 | 3.876", "28.0 | 15.4 | 308.4 | 3.4 | 2.9 | 4.005"]}, "tests_of_stability_r2SCAN": {"columns": ["strain_percent", "lowest_phonon", "stiffness_of_the_softest_long_wave_GPa"], "rows": ["14.0 | 2.90 THz at Γ | 74.0", "21.0 | 2.98 THz at Γ | 40.2", "24.5 | 2.94 THz at Γ | -2.0"]}, "path_PBEsol_strain_percent_and_stress_GPa": "0.0 0.0; 1.4 1.29; 3.5 3.22; 7.0 6.43; 10.5 9.57; 14.0 12.5; 17.5 15.1; 21.0 17.1; 24.5 17.8; 26.2 17.2; 28.0 14.3", "path_RPBE_strain_percent_and_stress_GPa": "0.0 0.0; 1.4 1.18; 3.5 2.95; 7.0 5.89; 10.5 8.73; 14.0 11.4; 17.5 13.7; 21.0 15.5; 24.5 16.3; 26.2 15.9; 28.0 13.4", "at_the_highest_stress_r2SCAN": {"space_group": "P-1 (2)", "stresses_xx_yy_zz_yz_xz_xy_GPa_tension_positive": [-0.01, -0.02, 0.0, 0.0, 18.4, 0.0], "bonds_in_the_cell_with_their_lengths_unstrained_and_here_ang": ["2 Ti–Ti: 3.11 to 3.80", "2 Ti–Si: 2.63 to 3.17", "2 Ti–Ti: 3.11 to 3.53", "1 Si–Si: 3.02 to 3.39", "1 Si–Si: 3.02 to 3.36", "2 Ti–Ti: 3.11 to 3.41", "2 Ti–Si: 2.63 to 2.87", "31 more sets", "2 Ti–Ti: 3.11 to 2.82", "2 Ti–Ti: 3.11 to 2.80", "1 Si–Si: 3.02 to 2.71"], "new_neighbours_ang": ["4 Ti–Ti: 2.85"], "structure": {"cell_ang": [[6.012, 4.226, 0.0], [-1.426, -2.176, 6.615], [2.996, -4.226, 0.0]], "atoms_ang": ["Ti 0.978 -0.026 4.383", "Ti 5.119 -0.031 2.232", "Ti 3.607 2.076 2.233", "Ti 2.463 -2.145 4.384", "Ti 2.104 0.057 -0.074", "Ti 0.476 -1.671 1.509", "Ti 3.927 0.517 4.730", "Ti 6.903 -0.057 0.074", "Ti 1.093 -4.730 5.106", "Ti 3.654 -2.693 1.885", "Si 4.505 1.357 0.000", "Si -0.148 -2.353 3.989", "Si 2.543 -0.331 2.448", "Si 4.502 -1.357 0.000", "Si 1.717 -4.048 2.626", "Si 5.038 -1.845 4.168"]}}, "notes_on_the_results": {"doubts": ["At the highest stress, r²SCAN has a state with moments of up to 0.17 μB that is 0.4 meV an atom lower. On the same structure its stress is about 18.4 GPa, against 18.4 without spin."]}, "run_times": ["r²SCAN relaxation of the crystal, in VASP (16 atoms): 1,949 s on 32 vCPUs (Intel Xeon).", "r²SCAN relaxations along the path, in VASP, 11 runs (16 atoms): 1,289 to 5,511 s each on 32 vCPUs (AMD EPYC, Intel Xeon).", "r²SCAN single point at the peak, and a trial of moments, in VASP (16 atoms): 5,025 s on 32 vCPUs (Intel Xeon).", "r²SCAN phonons and stiffness of the unstrained crystal, in VASP (32 atoms): 13,837 s on 32 vCPUs (Intel Xeon).", "r²SCAN phonons and stiffness of the strained crystal, in VASP, 3 runs (16 atoms): 28,038 to 35,746 s each on 32 vCPUs (AMD EPYC, Intel Xeon).", "PBEsol relaxation of the crystal, in VASP (16 atoms): 410 s on 32 vCPUs (AMD EPYC).", "PBEsol relaxations along the path, in VASP, 8 runs (16 atoms): 1,351 to 3,271 s each on 32 vCPUs (AMD EPYC, Intel Xeon).", "RPBE relaxation of the crystal, in VASP (16 atoms): 354 s on 32 vCPUs (AMD EPYC).", "RPBE relaxations along the path, in VASP, 8 runs (16 atoms): 1,425 to 3,509 s each on 32 vCPUs (AMD EPYC)."]}